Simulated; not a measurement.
{"formula": "SrY2Ga2", "space_group": "P4/mbm", "property": "a calculation that gave no result", "of": {"calculation": "magnetocrystalline anisotropy", "settings": {"functional": "r2SCAN", "self-consistent": false}}, "method": {"name": "magnetocrystalline anisotropy, for the crystal as relaxed in r²SCAN", "program": "dft"}, "notes": ["The remaining notes are on the crystal's structure and ground state.", "r²SCAN can give a metal moments that are too large, or that the real one lacks, and can choose the wrong order."], "structure": {"cell": {"a": 8.184, "c": 4.059}, "sites": [["Y", "4g", 0.1728, 0.6728, 0], ["Sr", "2b", 0, 0, 0.5], ["Ga", "4h", 0.3837, 0.8837, 0.5]], "relaxed_in": "r²SCAN", "starting_structure": "a guess, made by putting other elements into a known structure and scaling its cell"}, "ground_state": {"method": "r²SCAN", "program": "dft", "energy_above_hull_meV_per_atom": 172, "magnetic_order": "antiferromagnetic"}, "notes_on_the_results": {"notes": ["The anisotropy is not settled, since the spins' response to spin–orbit coupling could not be solved."]}, "run_times": {"this_calculation": ["r²SCAN single point with force-theorem magnetic anisotropy, stopped by an error, 2 runs (20 atoms, 5×5×5 k-mesh, spin-polarised): 1.7 to 3.0 min each on 16 vCPUs (AMD EPYC)."]}}